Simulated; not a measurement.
{"material": "amorphous Si₇₉Al₂₁ oxynitride with 35% N", "family": "silicate, aluminate and oxynitride glasses", "design": {"Al": 21, "Mg": 0, "Sr": 0, "La": 0, "Y": 0, "Sc": 0, "Ta": 0, "Ti": 0, "nitrogen": 35}, "nominal_atomic_percent": {"Si": 30.24, "Al": 8.04, "O": 40.12, "N": 21.6}, "method": "One small cell of this glass, which a learned potential quenched from the melt. r²SCAN in the DFT code relaxed the atoms without spin, in a cell whose volume the potential had set, and HSE06 was run on the result. A gap lies between a cell's highest filled and lowest empty levels at Γ, so tail and defect states count. The formation energy is from the elements' crystals and O₂ and N₂ molecules, with no correction. The quench is many orders of magnitude faster than any real melt's, and the glass has no hydrogen or pores, so a deposited film may be denser or lighter. This composition may crystallise, unmix or lose nitrogen when it is really melted.", "check_against_measurements": "None of these values has been checked against measurements.", "atoms_in_the_cell": {"Al": 6, "N": 18, "O": 32, "Si": 25}, "shows_crystalline_order": false, "formation_energy_ev_per_atom": -2.195, "r2scan_gap_ev": 4.242, "hse06_gap_ev": 5.223, "relaxation": {"converged": true, "steps": 6, "energy_change_ev": -0.087, "largest_force_left_ev_per_angstrom": 0.032}, "structure_from_the_learned_potential": {"cubic_cell_side_angstrom": 10.055, "positions_angstrom": {"Al": [[3.321, 3.702, 8.983], [9.747, 8.427, 1.703], [5.807, 7.941, 5.808], [0.768, 5.821, 8.477], [3.24, 0.143, 2.24], [4.714, 1.607, 0.457]], "N": [[5.015, 4.405, 3.17], [3.649, 4.263, 7.233], [6.956, 3.22, 8.317], [8.63, 3.096, 5.967], [6.195, 4.76, 5.921], [1.886, 7.035, 7.668], [1.009, 2.379, 1.116], [3.528, 8.779, 3.342], [5.852, 6.907, 4.288], [3.186, 1.769, 9.22], [1.335, 8.542, 5.095], [5.432, 0.506, 8.281], [3.179, 6.399, 3.839], [3.172, 3.356, 4.389], [9.723, 4.715, 1.724], [7.953, 0.371, 8.451], [2.98, 9.291, 7.465], [9.46, 2.523, 3.392]], "O": [[4.818, 3.733, 9.981], [3.394, 1.677, 6.503], [1.805, 0.896, 3.433], [8.517, 7.184, 1.745], [3.983, 7.643, 9.472], [0.084, 0.847, 5.393], [5.477, 1.614, 3.81], [1.995, 0.06, 0.967], [4.587, 9.834, 0.976], [6.871, 8.201, 7.147], [9.668, 6.238, 9.663], [9.611, 9.175, 0.153], [9.836, 9.995, 2.852], [7.326, 5.052, 0.416], [0.038, 4.861, 4.532], [7.737, 0.734, 4.639], [1.301, 3.302, 6.285], [3.885, 1.941, 2.038], [6.201, 2.04, 6.188], [5.107, 7.306, 1.721], [0.031, 9.039, 7.493], [1.062, 7.755, 2.567], [9.835, 5.184, 7.222], [0.579, 1.079, 8.853], [5.723, 5.553, 8.455], [2.403, 4.542, 2.042], [4.498, 6.977, 6.835], [5.468, 9.584, 5.398], [7.652, 4.727, 3.556], [6.457, 1.764, 0.381], [1.728, 4.485, 9.583], [6.435, 8.449, 9.731]], "Si": [[5.035, 8.326, 0.471], [3.403, 7.698, 7.974], [1.692, 1.276, 10.009], [7.05, 3.372, 6.595], [10.01, 4.168, 6.031], [9.196, 4.261, 3.288], [6.277, 4.377, 9.433], [2.169, 7.771, 3.73], [8.921, 1.808, 4.883], [6.181, 0.894, 5.051], [6.21, 5.21, 4.182], [6.67, 9.254, 8.324], [1.44, 8.522, 6.876], [3.286, 4.8, 3.396], [1.153, 4.108, 1.105], [3.762, 0.746, 7.792], [0.483, 1.536, 2.501], [2.909, 3.186, 6.071], [0.769, 9.936, 4.323], [4.475, 2.766, 3.37], [4.568, 7.418, 3.265], [4.974, 5.319, 7.033], [6.811, 1.585, 8.864], [9.552, 9.898, 8.787], [8.723, 5.86, 0.84]]}}, "structure_relaxed_by_dft": {"cubic_cell_side_angstrom": 10.055, "positions_angstrom": {"Al": [[3.328, 3.698, 8.999], [9.734, 8.419, 1.698], [5.834, 7.941, 5.791], [0.745, 5.831, 8.471], [3.245, 0.13, 2.227], [4.736, 1.624, 0.47]], "N": [[5.017, 4.412, 3.139], [3.656, 4.247, 7.246], [6.949, 3.226, 8.306], [8.616, 3.097, 5.952], [6.175, 4.762, 5.903], [1.886, 7.032, 7.664], [1.01, 2.365, 1.124], [3.536, 8.779, 3.333], [5.861, 6.915, 4.257], [3.204, 1.768, 9.24], [1.332, 8.54, 5.095], [5.441, 0.504, 8.262], [3.182, 6.403, 3.832], [3.197, 3.36, 4.41], [9.725, 4.728, 1.735], [7.958, 0.377, 8.447], [2.968, 9.291, 7.474], [9.459, 2.52, 3.409]], "O": [[4.827, 3.737, 9.994], [3.379, 1.667, 6.512], [1.79, 0.897, 3.443], [8.496, 7.178, 1.752], [3.998, 7.67, 9.449], [0.074, 0.836, 5.408], [5.496, 1.614, 3.798], [2.004, 0.029, 0.955], [4.589, 9.845, 0.96], [6.881, 8.2, 7.137], [9.67, 6.27, 9.673], [9.599, 9.179, 0.157], [9.813, 9.998, 2.864], [7.334, 5.053, 0.408], [0.046, 4.859, 4.544], [7.732, 0.72, 4.668], [1.296, 3.302, 6.308], [3.882, 1.944, 2.047], [6.177, 2.057, 6.171], [5.101, 7.317, 1.692], [0.036, 9.021, 7.52], [1.058, 7.764, 2.562], [9.804, 5.179, 7.228], [0.604, 1.069, 8.857], [5.718, 5.555, 8.459], [2.39, 4.518, 2.069], [4.498, 6.967, 6.809], [5.454, 9.584, 5.39], [7.657, 4.708, 3.573], [6.471, 1.77, 0.366], [1.723, 4.485, 9.605], [6.456, 8.468, 9.724]], "Si": [[5.054, 8.345, 0.45], [3.408, 7.699, 7.963], [1.709, 1.258, 10.021], [7.033, 3.378, 6.582], [10.0, 4.167, 6.041], [9.202, 4.256, 3.301], [6.28, 4.382, 9.437], [2.174, 7.775, 3.713], [8.913, 1.795, 4.892], [6.176, 0.89, 5.06], [6.213, 5.219, 4.166], [6.678, 9.26, 8.307], [1.435, 8.525, 6.882], [3.289, 4.806, 3.4], [1.143, 4.1, 1.119], [3.772, 0.739, 7.797], [0.466, 1.534, 2.507], [2.9, 3.171, 6.079], [0.76, 9.931, 4.329], [4.492, 2.766, 3.379], [4.567, 7.416, 3.237], [4.972, 5.317, 7.037], [6.81, 1.589, 8.851], [9.558, 9.909, 8.796], [8.72, 5.867, 0.843]]}}, "run_times": ["a learned potential's quench at 7 K/ps in LAMMPS, 4 melts to a run, 4 runs (397 to 400 atoms): 3,729 to 4,117 s each on 4 vCPUs (Intel Xeon).", "a learned potential's quench of 6 small cells in LAMMPS (81 atoms): 220 s on 4 vCPUs (Intel Xeon).", "r²SCAN relaxation, 6 runs (81 atoms): 16 to 30 s each on 16 vCPUs (AMD EPYC).", "r²SCAN single point, 6 runs (81 atoms): 6 to 14 s each on 16 vCPUs (AMD EPYC, Intel Xeon).", "HSE06 single point, 6 runs (81 atoms): 16 to 32 s each on 16 vCPUs (AMD EPYC, Intel Xeon)."]}